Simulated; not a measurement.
{"property": "local vibrational modes of a defect", "host": "monoclinic ZrO₂", "formula": "ZrO2", "defect": "N on a site of O paired with Nb on a site of Zr", "symbol": "N_O–Nb_Zr", "charge": "0", "space_group_of_the_host": "P2_1/c", "series": ["Local modes of N on a site of O paired with another defect, in monoclinic ZrO₂", "Local modes of N_O–Nb_Zr in monoclinic ZrO₂, by charge", "Local modes of N_O–Nb_Zr(0) across hosts"], "method": "Every value is calculated by DFT, and not measured, in the plane-wave PAW program VASP 6.6.1, and is in the meta-GGA r²SCAN unless it's under another method's name. The cell has 72 sites, on the lattice of r²SCAN in our DFT code, with one mean-value k-point, a cutoff of 500 eV and the PAW files N_GW_new, Nb_sv_GW, O_GW_new and Zr_sv_GW. Each run began with a rough one in PBEsol. The form and spin that it starts from were the lowest at this charge in HSE06, in a search of many sites, shapes and spins in our DFT code, on an earlier build, in which this charge is stable for some Fermi levels. That leaves out states whose carrier spreads into the host's bands. Such a search misses a lower form in about 4% of cases. r²SCAN relaxed that start, and moved the light atom (N#1) by ±0.02 Å along three axes. The other force constants began as the perfect supercell's in r²SCAN, with guessed springs for new bonds. Those that a local mode needs were then calculated, by further moves along it, until at least 95% of it lay along calculated moves. That analysis is by our own code. To compare methods, the screened hybrid HSE06 and the GGAs PBEsol and RPBE were each set to relax the defect in that cell, and to move one light atom there along its stiffest axis. All keep that one lattice. Each method's own would change its values. There is no dispersion term, spin–orbit coupling, temperature or zero-point expansion of the lattice.", "lab_check": "For modes of heavier atoms, r²SCAN passed a check against 45 measured lines in semiconductors, with none in an oxide. It found no mode for one. Its harmonic values of the rest were 2.0% off on average and 9% at worst, and its changes between defects in one host were 8% off, with the right sign in 269 of the 270 that were over 3%. HSE06 was about 2% off, and PBEsol and RPBE 3 to 4% too low. Over both H and heavier atoms, 45 isotope shifts were 4.6% off. Most of the measured lines were read in abstracts, reviews and tables, and no mode in a gap of the host's bands was among them.", "known_error": "In 95 defects in oxides, nitrides and other crystals with wide gaps, a cell of about twice this size changed local modes by 0.5% on average and 2.6% at most, but for one that relaxed otherwise. A 2×2×2 k-mesh changed those of about 120 defects by 0.2% on average and 3% at most. Harder PAW files at 950 eV changed 115 defects' modes by 0.5% on average and 7% at most. Moving every atom changed three defects' by at most 0.2%. A mode near a band's edge can count as local in one cell and not in another, and one can be missed if it's weakly localised, above all in a gap, or if it lies mostly on a displaced neighbour. Under 1,000 cm⁻¹ HSE06's values, which come from its forces, are now and then rough. ", "definitions": "A local mode here lies outside the perfect crystal's phonon bands (over 1% above their top, or in a gap and 2.5% clear of them), and has at least 30% of its kinetic energy on the light atoms and their neighbours. The defect's other atoms may have modes of their own, which are given apart, and only where they were calculated and lie over 2% above the bands. The point group is that of the atoms within about 3 Å of the defect, to 0.05 Å. Modes that it makes degenerate are given as one, at their mean, since the cell's shape and its k-points can split them, and can lower the point group too. Wavenumbers are harmonic unless they're called anharmonic, and are for each element's commonest isotope. Whether a mode shows in infrared absorption or Raman scattering isn't calculated. A light atom's force constants and own wavenumbers are with every other atom held, along its three principal axes, and aren't lines of a spectrum. Its quartiles are those of the wavenumbers among which its kinetic energy along that axis is shared once all atoms move. Inside the host's bands these are rough, since they rest mostly on the perfect crystal's force constants, and are no sharp lines. A small v is a vacancy.", "structure_in_r²SCAN": {"shape": "One N lies on a 4-fold site of O, with 1 Nb at 1.95 Å, 3 Zr at 2.20 to 2.31 Å and 5 O at 2.57 to 2.80 Å. One Nb lies on a 7-fold site of Zr, with 1 N at 1.95 Å and 6 O at 1.98 to 2.25 Å. Those two atoms are 1.95 Å apart.", "point_group": "C1", "atoms_Å": {"N#1": "0.000 0.000 0.000", "Nb#2": "0.582 1.354 1.272", "Zr#3": "-1.597 -1.189 0.927", "Zr#4": "-1.177 0.956 -1.688", "Zr#5": "1.023 -1.634 -1.275", "O#6": "-0.541 2.496 -0.304", "O#7": "-0.468 -0.145 2.588", "O#8": "-2.383 -0.553 -0.984", "O#9": "0.378 -0.172 -2.706"}, "largest_force_left_eV/Å": 0.009}, "electrons_in_r²SCAN": {"net_spin_μB": 0, "least_gap_within_one_spin_at_the_k_point_eV": 3.68, "energies_of_other_net_spins_above_it_unrelaxed_eV": {"2 μB": 3.53}}, "top_of_the_host's_phonon_bands_in_r²SCAN": "806 cm⁻¹, from the force constants of a perfect cell of 144 sites. Those lack the long-range field of the longest longitudinal optical waves, which may lie higher, or in a gap. Without that field a gap among the optical bands can also close, and a mode in it then isn't listed.", "local_modes": "In r²SCAN none was found about N#1, whose motion is shared among the host's own modes, or only weakly localised.", "light_atoms_in_r²SCAN": [{"atom": "N#1", "neighbours_Å": {"Nb#2": 1.947, "Zr#3": 2.196, "Zr#4": 2.269, "Zr#5": 2.312, "O#6": 2.572, "O#7": 2.634, "O#8": 2.637, "O#9": 2.738}, "principal_axes": [{"axis": "0.27 0.72 0.64", "force_constant_eV/Å²": 24.1, "own_wavenumber_cm⁻¹": 685, "quartiles_cm⁻¹": [570, 780, 790]}, {"axis": "0.22 0.60 -0.77", "force_constant_eV/Å²": 14.2, "own_wavenumber_cm⁻¹": 525, "quartiles_cm⁻¹": [410, 550, 570]}, {"axis": "0.94 -0.35 0.00", "force_constant_eV/Å²": 11.4, "own_wavenumber_cm⁻¹": 470, "quartiles_cm⁻¹": [390, 430, 540]}]}], "own_wavenumber_of_N#1_along_its_stiffest_axis": {"by_method_cm⁻¹": {"r²SCAN": 685, "HSE06": 689, "PBEsol": 661, "RPBE": 673}, "methods'_range_as_%_of_their_mean": 4.1}, "bonds_by_method_Å": {"N#1–Nb#2": {"r²SCAN": 1.947, "HSE06": 1.936, "PBEsol": 1.958, "RPBE": 1.954}}, "host_crystal": {"primitive_cell_Å": ["5.1534 0.0000 -0.0098", "0.0000 5.2249 0.0000", "-0.8617 0.0000 5.2606"], "supercell_matrices": {"72 sites": [[-1, 1, 1], [-1, -1, 1], [1, 0, 2]]}}, "run_times": ["r²SCAN relaxation, force constants and local modes, in VASP, in the small cell (72 atoms): 1,240 s on 16 vCPUs (AMD EPYC).", "HSE06 relaxation and displacements, in VASP, in the small cell (72 atoms): 1,978 s on 32 vCPUs (AMD EPYC).", "PBEsol relaxation and displacements, in VASP, in the small cell (72 atoms): 378 s on 16 vCPUs (AMD EPYC).", "RPBE relaxation and displacements, in VASP, in the small cell (72 atoms): 318 s on 16 vCPUs (AMD EPYC).", "r²SCAN single point at another spin, in VASP, in the small cell (72 atoms): 350 s on 16 vCPUs (AMD EPYC)."]}